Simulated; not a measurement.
{"what": "One Ar atom of 15 eV hits bare TiN(100), along the normal, as an ion from a plasma would", "aimed_at": "a point 0.1 Å from the highest Ti atom", "series": "Other records change one of the energy, the projectile, the angle, the aim and the surface.", "method": "Born–Oppenheimer dynamics on r²SCAN forces from plane-wave PAW DFT in VASP, at a cutoff of 400 eV, with the PAW files Ti_sv_GW, N_GW_new and Ar_GW, the Γ point, Gaussian smearing of 0.2 eV and no dipole correction. Our script moved the atoms by velocity Verlet, with a varying time step. The slab was relaxed in r²SCAN, to forces of 0.03 eV/Å, and starts at rest, with no thermal or zero-point motion. The Ar arrives as a neutral atom with 15 eV far from the surface, and stands for an ion that has been neutralised on its way in. The atoms at the slab's back are on weak springs, with friction and a mass of at least 16 daltons, so that they take up the shock as a deep solid would. Atoms over 5.3 Å to the side of the first contact have a weaker friction, which takes up what would have spread sideways, unless the projectile has touched them or they're off their sites. Spin-polarised states are tried as atoms come loose, but only for H and for those with two or more unpaired electrons when free, and not always for fast ones, which can be taken out from 1 Å beyond a bond's length. If a trial's state is lower, and the atom or group that gains the moment is loose, that gets the difference back as motion, having been pulled back by too high a state. Otherwise the difference is lost. Whatever comes clear of the slab is taken out of the cell, and its energy is corrected for the rest of its way by calculating it and the slab apart. The run ends 60 fs after the last atom had 1 eV or was on its way out, or at a limit of time or steps. It goes on for up to 510 fs after the hardest collision while a halogen, or a projectile heavier than He, is driven in and most of the energy is potential, since it may then rebound. If a bond has changed, an atom other than H is over 2 Å from its place, or the slab has gained or lost an atom, it's then relaxed with its back held, which is a sudden quench.", "surface": "The slab was cut from the bulk crystal, with 4 atomic layers. The lowest 2 are held at the bulk's places. For this impact it was repeated sideways, to 2.5 times the area and thickened by 2.1 Å of its crystal. The cell is Ti₁₀₀N₁₀₀, over 178 Å², and 8.5 Å thick. Here only 40 atoms count as its back, and the rest are free.", "known_errors": "This is one trajectory, and no yield or mean. The first collision changes smoothly with the aim and the energy, but what leaves and what damage stays can change wholly with a shift of a few tenths of an Å, as a real surface's vibrations would bring. The surface is undamaged, where one under a plasma is soon disordered. The electrons stay in their ground state, so an ion's neutralisation energy and any heating of the electrons are left out. The usual cells' sizes and frictions were tested with the learned potential NEP89 and a ZBL repulsion, on 780 impacts of Ar at 25 to 75 eV on 13 surfaces, against cells of about 800 to 1,500 atoms, which for the amorphous ones were wider but no deeper. The projectile's fate was the same in 97%, and the energy that it kept differed by a mean 0.4% of the impact's. Where either cell lost an atom off its top, both lost as many in about 70%. The counts of broken bonds differed by 28% of their mean. This sort of impact hasn't been checked against measurements.", "depths": "Depths count down from the host's top, which is the highest atom of its own elements in the slab at rest, outside any loose molecule, and are negative above that. Bonds are judged by distance.", "first_atoms_near_the_line_of_flight_in_r²SCAN": [{"atom": "Ti", "depth_Å": 0.18, "off_the_line_by_Å": 0.1, "bonded_to": "5 N", "its_shortest_bond_Å": 1.99, "Bader_charge_e": 1.83}, {"atom": "N", "depth_Å": 2.16, "off_the_line_by_Å": 0.1, "bonded_to": "6 Ti", "its_shortest_bond_Å": 1.99, "Bader_charge_e": -1.83}, {"atom": "Ti", "depth_Å": 4.26, "off_the_line_by_Å": 0.1, "bonded_to": "6 N", "its_shortest_bond_Å": 2.1, "Bader_charge_e": 1.81}, {"atom": "N", "depth_Å": 6.42, "off_the_line_by_Å": 0.1, "bonded_to": "6 Ti", "its_shortest_bond_Å": 2.03, "Bader_charge_e": -1.8}], "outcome_in_r²SCAN": "The Ar is reflected, and keeps 2.61 eV (17.4% of its energy). Nothing else leaves within 214 fs. No bond is left broken or new.", "the_trajectory_in_r²SCAN": {"fs": 214, "steps": 88, "the_projectile's_greatest_depth_Å": -1.29, "its_closest_approaches_Å": {"N": 2.45, "Ti": 1.66}, "what_came_clear": [{"what": "Ar", "through": "the top", "clear_after_fs": 155, "kinetic_energy_far_away_eV": 2.61, "degrees_from_the_normal": 4, "turned_by_degrees": 176, "cost_of_the_rest_of_its_way_when_taken_out_eV": 0.01}], "greatest_kinetic_energy_of_one_of_the_slab's_atoms_eV": {"Ti": {"in_the_trajectory": 7.3, "from_a_head-on_collision_of_two_free_atoms": 14.88}, "N": {"in_the_trajectory": 1.36, "from_a_head-on_collision_of_two_free_atoms": 11.53}}, "where_the_energy_is_at_the_end_eV": {"the_motion_of_all_that_left": 2.61, "the_motion_of_all_that_stayed": 4.88, "potential_energy": 4.82, "taken_up_by_friction": 2.81, "lost_by_the_total's_error": -0.13}, "some_steps": {"columns": ["fs", "the projectile's depth, Å", "its kinetic energy, eV", "its nearest atom, Å", "the slab's kinetic energy, eV", "the potential energy, eV"], "rows": [[1.3, -4.09, 15.03, "Ti 4.27", 0.0, -0.02], [8.9, -3.44, 15.0, "Ti 3.62", 0.0, -0.05], [16.6, -2.79, 14.97, "Ti 2.97", 0.0, -0.03], [24.2, -2.14, 14.3, "Ti 2.32", 0.01, 0.63], [32.7, -1.51, 7.04, "Ti 1.73", 0.73, 7.18], [36.7, -1.33, 1.48, "Ti 1.66", 3.71, 9.86], [59.7, -1.72, 1.97, "N 2.87", 3.42, 9.63], [79.3, -2.37, 2.52, "Ti 3.13", 6.48, 6.0], [99.0, -3.06, 2.66, "Ti 3.12", 6.41, 5.56], [115.8, -3.67, 2.64, "Ti 3.34", 5.7, 5.98], [132.6, -4.27, 2.63, "Ti 3.82", 5.13, 6.25], [152.3, -4.96, 2.62, "Ti 4.66", 4.99, 6.03], [194.4, null, null, null, 3.88, 6.34]]}}, "the_hardest_collision": {"about": "The step with the greatest force on the projectile, before anything had left. Its potential energy counts from the slab at rest and the projectile far away, and is a single point in each method on r²SCAN's structures. ", "fs": 36.7, "depth_Å": -1.33, "nearest_atom": "Ti", "distance_Å": 1.66, "r²SCAN_force_eV_per_Å": 34.9, "the_projectile's_kinetic_energy_eV": 1.48, "potential_energy_eV": {"r²SCAN": 9.86, "r²SCAN+rVV10": 9.66, "PBEsol": 9.21, "RPBE": 10.43}, "the_methods'_spread": "1.22 eV, which is 8% of the impact's energy"}, "starting_structure": {"about": "36 atoms at and beneath the first contact, relaxed in r²SCAN. All places are in Cartesian Å, with x and y from the aim, and z from the host's top. The line of flight crosses x = y = 0 at z = -0.18.", "cell": [[12.673, 4.224, 0.0], [-4.224, 12.673, 0.0], [0.0, 0.0, 22.5]], "atoms": ["N 2.02 -0.03 0.00", "N -0.09 2.08 0.00", "N -0.09 -2.15 0.00", "N -2.21 -0.03 0.00", "N 4.13 2.08 0.00", "N 2.02 4.19 0.00", "N 4.13 -2.15 0.00", "N 2.02 -4.26 0.00", "N -2.21 4.19 0.00", "N -4.32 2.08 0.00", "N -2.21 -4.26 0.00", "Ti -0.09 -0.03 -0.18", "Ti 2.02 2.08 -0.18", "Ti 2.02 -2.15 -0.18", "Ti -2.21 2.08 -0.18", "Ti -2.21 -2.15 -0.18", "Ti 4.13 -0.03 -0.18", "Ti -0.09 4.19 -0.18", "Ti -0.09 -4.26 -0.18", "Ti -4.32 -0.03 -0.18", "N -0.09 -0.03 -2.16", "N 2.02 2.08 -2.16", "N 2.02 -2.15 -2.16", "N -2.21 2.08 -2.16", "N -2.21 -2.15 -2.16", "N 4.13 -0.03 -2.16", "N -0.09 4.19 -2.16", "N -0.09 -4.26 -2.16", "Ti 2.02 -0.03 -2.18", "Ti -0.09 2.08 -2.18", "Ti -0.09 -2.15 -2.18", "Ti -2.21 -0.03 -2.18", "Ti -0.09 -0.03 -4.26", "N 2.02 -0.03 -4.28", "N -0.09 2.08 -4.28", "N -0.09 -2.15 -4.28"]}, "run_times": ["r²SCAN relaxation in VASP, 2 runs (200 atoms): 3,911 to 8,617 s each on 32 vCPUs (AMD EPYC).", "single points of a free atom or molecule in VASP, in several spin states (r²SCAN) (1 atoms): 32 s on 16 vCPUs (AMD EPYC).", "a leg of a r²SCAN trajectory in VASP, 3 runs (201 atoms): 8,270 to 13,510 s each on 32 vCPUs (AMD EPYC).", "single points in VASP (r²SCAN, r²SCAN+rVV10, PBEsol, RPBE), 2 runs (200 to 201 atoms): 2,329 to 2,763 s each on 32 vCPUs (AMD EPYC).", "single points of a free atom or molecule in VASP, in several spin states (r²SCAN, r²SCAN+rVV10, PBEsol, RPBE) (1 atoms): 54 s on 16 vCPUs (AMD EPYC).", "r²SCAN single point in VASP, with Bader's charges by critic2 (200 atoms): 1,158 s on 32 vCPUs (AMD EPYC)."]}